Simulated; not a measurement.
{"reaction": "Cu(dmap)2 + H → Cu(CH3N(CH3)CH2CH(CH2)O)(dmap) + H2", "what": "Abstraction in the gas: H takes H from C.", "abbreviations": {"dmap": "1-dimethylamino-2-propoxide, C5H12NO"}, "about": "One reaction of two uncharged molecules in the gas. The first is a precursor for atomic layer or chemical vapour deposition, a fragment of one or the product of its earlier exchanges, and the other a co-reactant, etchant, by-product or radical that it may meet. Such reactions run where doses overlap, and are only analogues of those on a surface. The reaction was listed by rule, so the same pair may react faster in another way, and its molecules may never have been made. Each is taken as a monomer, though some, such as BH3 and many of Al's, dimerise. Formulas show which atoms are joined, and no multiple bonds.", "method": {"program": "PySCF 2.15.1, in Gaussian basis sets with density fitting. Elements beyond Kr have scalar-relativistic core potentials, and lighter ones no relativity.", "search": "The learned potential OrbMol-v2 searched each molecule's shapes, conformers and spins. It sought the path from random guesses with the bonds half made, and by drawing the free molecules together, and followed each saddle down on both sides. Isomers of one complex are taken to interconvert freely.", "structures": "The lowest few forms of each molecule and the lowest path's saddles were relaxed in ωB97X-D3(BJ), in def2-TZVP with def2-SVP on C and H. So were that path's intermediates, and the reactants' complex and the deepest one where the potential binds them by over 34 kJ/mol, in one whole spin. That functional also gave the harmonic vibrations (by finite differences), the dipoles, the Mayer bond orders and the Hirshfeld charges, whose free atoms are spherical, spin-restricted Hartree–Fock ones.", "energies": "Single points on those structures in def2-TZVPD, with no counterpoise correction. ωB97M-V is the main method, and each molecule has the spin that is lowest in it. Open shells are unrestricted, and so is a singlet saddle, pair's complex or molecule with a partly filled d shell, where ωB97X-D3(BJ) finds that lower. Those states were tested for stability only in that functional, from which the others start. The d⁰ molecules of Cr, Ru and Os were tested too, unless a doubt says otherwise, but are taken as open shells only where all four functionals prefer that by 8 kJ/mol or more, since exact exchange favours it. Other singlet molecules are restricted and untested. r²SCAN has no exact exchange, and usually puts barriers too low. Spin–orbit coupling is left out, but for the levels of free O, OH and halogen atoms, which are from separate first-order PBE0 runs in our DFT code.", "thermal_terms": "Ideal gases at 1 bar, of rigid rotors with unscaled harmonic vibrations, each in one conformer. The entropy of modes under about 100 cm⁻¹ is damped by Grimme's formula. All the methods share these terms."}, "known_errors": ["Against measurements on small molecules, ωB97M-V missed three of our five marks. Its reaction enthalpies are off by 7 kJ/mol on average (8%) in 27 cases with no transition metal, which passed, and by 20 (24%) in 14 with one, which missed. Its 16 rates of abstraction are off threefold on average, which passed. Its 12 other rates are off twentyfold, and their changes between like cases by 106%, which missed. The worst are its only two of transition metals: Ti(NMe2)4 with NH3 is ten million times too slow, for no known reason, and Fe(CO)4 with H2, which changes spin, 20,000 times too fast. Its 20 activation energies are off by 7 kJ/mol (42%), which missed. In that order CCSD(T), which lacks that Ti case, is off by 6%, 16%, elevenfold, eightfold and 21%. Four more cases have no calculated rate. Nearly all the rates are of silanes and germanes, and none is of Mo, W, Ru, Rh or Ir, nor of an exchange between centres, a silylation, an addition to an oxo or a transfer of O.", "In 47 random cases with a rate, most of them small, a separate search from other random starts gave one over ten times higher in 1 (2%), by 300,000 times, and over ten times lower in 2.", "DFT refines only the potential's lowest saddle for a stage, unless that fails. "], "molecules": {"Cu(dmap)2": {"spin": "doublet", "reacting_bonds": ["C–H 1.10 Å, order 0.96"], "charges_e": ["Cu +0.57", "C -0.13"], "dipole_D": 0.18, "symmetry_number": 2}, "H": {"spin": "doublet", "dipole_D": 0.0, "symmetry_number": 1}, "Cu(CH3N(CH3)CH2CH(CH2)O)(dmap)": {"spin": "singlet", "other_spins_over_it_kJ_mol": {"triplet": {"ωB97M-V": 16.6, "PW6B95-D3(BJ)": 24.0, "PBE0-D3(BJ)": 19.5, "r²SCAN-D4": 42.9}}, "charges_e": ["Cu +0.57"], "dipole_D": 2.84, "symmetry_number": 1}, "H2": {"spin": "singlet", "reacting_bonds": ["H–H 0.76 Å, order 1.00"], "dipole_D": 0.0, "symmetry_number": 2}}, "reaction_enthalpy_at_298_K_kJ_mol": {"ωB97M-V": -11.4, "PW6B95-D3(BJ)": -21.7, "PBE0-D3(BJ)": -13.2, "r²SCAN-D4": -55.2, "range": "43.8 kJ/mol, 173% of their mean size", "signs": "agree"}, "of_which_zero_point_kJ_mol": -5.3, "reaction_entropy_at_298_K_J_mol_K": 12.6, "ωB97M-V_reaction_free_energy_at_1_bar_kJ_mol": {"100 °C": -15.8, "200 °C": -16.6, "300 °C": -17.3, "400 °C": -18.0}, "paths": [{"whole_spin": "singlet", "tries": 264, "path": "The lowest found, which DFT didn't confirm whole, so it has no rate. A lower one may exist.", "stages": [{"no_saddle_in_DFT": "The potential has one between the reactants' complex and the products' complex. DFT converged one from it, but its descents didn't reach those minima.", "electronic_energy_of_the_potentials_saddle_over_the_free_reactants_kJ_mol": {"ωB97M-V": 170.3, "PW6B95-D3(BJ)": 152.3, "PBE0-D3(BJ)": 152.7, "r²SCAN-D4": 129.8, "range": "40.5 kJ/mol, 27% of their mean size", "signs": "agree"}}]}], "doubts": ["Some of these results are doubtful; see the notes after them."], "notes_on_the_results": {"doubts": ["In ωB97X-D3(BJ) Cu(CH3N(CH3)CH2CH(CH2)O)(dmap) has a singlet form at least 123 kJ/mol lower, in which one C–H bond has parted and a new C–H bond has formed, so it may not last."]}, "run_times": ["search over shapes, conformers and spins, with the learned potential OrbMol-v2, 2 runs (38 to 39 atoms): 197 to 444 s each on 16 vCPUs (AMD EPYC).", "ωB97X-D3(BJ) relaxations and vibrations, and single points in four functionals, in PySCF (39 atoms): 6,426 s on 32 vCPUs (AMD EPYC).", "ωB97X-D3(BJ) relaxations and vibrations, and single points in four functionals, in PySCF, 2 runs (1 to 2 atoms): 3 to 8 s each on 4 vCPUs (AMD EPYC).", "ωB97X-D3(BJ) relaxations and vibrations, and single points in four functionals, in PySCF (38 atoms): 13,454 s on 16 vCPUs (AMD EPYC).", "search over shapes, conformers and spins, with the learned potential OrbMol-v2 (2 atoms): 12 s on 4 vCPUs (Intel Xeon).", "search for a reaction's path, with the learned potential OrbMol-v2, 2 runs (40 atoms): 3,208 to 4,704 s each on 16 vCPUs (AMD EPYC).", "ωB97X-D3(BJ) saddle search and vibrations, and single points in four functionals, in PySCF (40 atoms): 21,778 s on 32 vCPUs (AMD EPYC)."]}